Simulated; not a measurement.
{"reaction": "RhCl(PF3)2 + HI → RhHClI(PF3)2", "what": "Oxidative addition in the gas: the metal inserts into the I–H bond of HI.", "about": "One reaction of two uncharged molecules in the gas. The first is a precursor for atomic layer or chemical vapour deposition, a fragment of one or the product of its earlier exchanges, and the other a co-reactant, etchant, by-product or radical that it may meet. Such reactions run where doses overlap, and are only analogues of those on a surface. The reaction was listed by rule, so the same pair may react faster in another way, and its molecules may never have been made. Each is taken as a monomer, though some, such as BH3 and many of Al's, dimerise. Formulas show which atoms are joined, and no multiple bonds.", "method": {"program": "PySCF 2.15.1, in Gaussian basis sets with density fitting. Elements beyond Kr have scalar-relativistic core potentials, and lighter ones no relativity.", "search": "The learned potential OrbMol-v2 searched each molecule's shapes, conformers and spins. It sought the path from random guesses with the bonds half made, and by drawing the free molecules together, and followed each saddle down on both sides. Isomers of one complex are taken to interconvert freely.", "structures": "The lowest few forms of each molecule and the lowest path's saddles were relaxed in ωB97X-D3(BJ), in def2-TZVP with def2-SVP on C and H. So were that path's intermediates, and the reactants' complex and the deepest one where the potential binds them by over 34 kJ/mol, in one whole spin. That functional also gave the harmonic vibrations (by finite differences), the dipoles, the Mayer bond orders and the Hirshfeld charges, whose free atoms are spherical, spin-restricted Hartree–Fock ones.", "energies": "Single points on those structures in def2-TZVPD, with no counterpoise correction. ωB97M-V is the main method, and each molecule has the spin that is lowest in it. Open shells are unrestricted, and so is a singlet saddle, pair's complex or molecule with a partly filled d shell, where ωB97X-D3(BJ) finds that lower. Those states were tested for stability only in that functional, from which the others start. The d⁰ molecules of Cr, Ru and Os were tested too, unless a doubt says otherwise, but are taken as open shells only where all four functionals prefer that by 8 kJ/mol or more, since exact exchange favours it. Other singlet molecules are restricted and untested. r²SCAN has no exact exchange, and usually puts barriers too low. Spin–orbit coupling is left out, but for the levels of free O, OH and halogen atoms, which are from separate first-order PBE0 runs in our DFT code.", "thermal_terms": "Ideal gases at 1 bar, of rigid rotors with unscaled harmonic vibrations, each in one conformer. The entropy of modes under about 100 cm⁻¹ is damped by Grimme's formula. All the methods share these terms.", "rates": "Transition-state theory from the free reactants over each saddle, with Eckart's tunnelling. That is in series with their meeting, as hard spheres 5 Å across, and with the products' parting, by detailed balance with such a meeting (or for a single product, with its falling apart at kT/h). They're forward rates, in the limit of high pressure, with any complex in a steady state. An error of 10 kJ/mol changes one eightfold at 300 °C. The shared entropies' error can be tenfold too, and isn't in the spread."}, "known_errors": ["Against measurements on small molecules, ωB97M-V missed three of our five marks. Its reaction enthalpies are off by 7 kJ/mol on average (8%) in 27 cases with no transition metal, which passed, and by 20 (24%) in 14 with one, which missed. Its 16 rates of abstraction are off threefold on average, which passed. Its 12 other rates are off twentyfold, and their changes between like cases by 106%, which missed. The worst are its only two of transition metals: Ti(NMe2)4 with NH3 is ten million times too slow, for no known reason, and Fe(CO)4 with H2, which changes spin, 20,000 times too fast. Its 20 activation energies are off by 7 kJ/mol (42%), which missed. In that order CCSD(T), which lacks that Ti case, is off by 6%, 16%, elevenfold, eightfold and 21%. Four more cases have no calculated rate. Nearly all the rates are of silanes and germanes, and none is of Mo, W, Ru, Rh or Ir, nor of an exchange between centres, a silylation, an addition to an oxo or a transfer of O.", "In 47 random cases with a rate, most of them small, a separate search from other random starts gave one over ten times higher in 1 (2%), by 300,000 times, and over ten times lower in 2.", "DFT refines only the potential's lowest saddle for a stage, unless that fails. "], "molecules": {"RhCl(PF3)2": {"spin": "singlet", "charges_e": ["Rh +0.13"], "dipole_D": 2.99, "symmetry_number": 1}, "HI": {"spin": "singlet", "reacting_bonds": ["I–H 1.61 Å, order 0.99"], "charges_e": ["I -0.06"], "dipole_D": 0.51, "symmetry_number": 1}, "RhHClI(PF3)2": {"spin": "singlet", "reacting_bonds": ["Rh–I 2.59 Å, order 0.92", "Rh–H 1.50 Å, order 0.91"], "charges_e": ["Rh +0.20"], "dipole_D": 4.6, "symmetry_number": 1}}, "the_parted_bond_in_the_product": "I–H 3.17 Å, order 0.02", "reaction_enthalpy_at_298_K_kJ_mol": {"ωB97M-V": -90.2, "PW6B95-D3(BJ)": -91.7, "PBE0-D3(BJ)": -100.5, "r²SCAN-D4": -112.6, "range": "22.4 kJ/mol, 23% of their mean size", "signs": "agree"}, "of_which_zero_point_kJ_mol": 9.7, "reaction_entropy_at_298_K_J_mol_K": -150.8, "ωB97M-V_reaction_free_energy_at_1_bar_kJ_mol": {"100 °C": -33.7, "200 °C": -18.3, "300 °C": -3.0, "400 °C": 12.2}, "paths": [{"whole_spin": "singlet", "tries": 192, "path": "The lowest found. A lower one may exist.", "stages": [{"no_barrier": "On the potential the free reactants can fall together into an intermediate with both the old and the new bonds with no barrier. ωB97X-D3(BJ) single points at 22 places on that approach, from +5 to -83 kJ/mol over those molecules in their lowest spins, show none over 4 kJ/mol, though one between two of them wouldn't show, and that functional and basis tend to bind more than ωB97M-V does."}, {"no_saddle_in_DFT": "The potential has one between an intermediate with both the old and the new bonds and the product. DFT converged one from it, but its descents didn't reach those minima.", "electronic_energy_of_the_potentials_saddle_over_the_free_reactants_kJ_mol": {"ωB97M-V": -64.5, "PW6B95-D3(BJ)": -72.6, "PBE0-D3(BJ)": -80.6, "r²SCAN-D4": -91.7, "range": "27.2 kJ/mol, 35% of their mean size", "signs": "agree"}}], "lowest_complexes_found": [{"what": "the reactants' complex", "enthalpy_over_the_free_reactants_at_298_K_kJ_mol": {"ωB97M-V": -79.6, "PW6B95-D3(BJ)": -78.5, "PBE0-D3(BJ)": -80.5, "r²SCAN-D4": -75.5, "range": "5.0 kJ/mol, 6% of their mean size", "signs": "agree"}, "entropy_at_298_K_J_mol_K": -145.5, "parting": ["I–H 1.62 Å, order 0.94"], "forming": ["Rh–I 2.65 Å, order 0.53", "Rh–H 3.14 Å, order 0.00"], "charge_on_the_first_reactants_atoms_e": -0.24}]}], "rates": {"no_saddle": "The methods enter only by the reaction's free energy, so their agreement says nothing of the rate's error.", "°C": [100, 200, 300, 400], "log10_rate_constant_cm3_per_molecule_and_s": {"hard spheres": [-9.6, -9.6, -9.5, -9.5]}, "ωB97M-V_log10_chance_per_collision": [0.0, 0.0, 0.0, 0.0], "ωB97M-V_limited_at_300_°C_by": "the reactants' meeting, so this is only a ceiling, and the need to line up can make the real rate far lower"}, "doubts": ["A single product has to lose its energy in collisions, so at a reactor's low pressure the rate can be far lower, or the product may fall apart in another way.", "Some of these results are doubtful; see the notes after them."], "notes_on_the_results": {"doubts": ["A stage of the singlet path has no saddle in DFT, and its rate takes that stage to be no bottleneck."]}, "run_times": ["search over shapes, conformers and spins, with the learned potential OrbMol-v2, 3 runs (2 to 12 atoms): 7 to 38 s each on 4 vCPUs (Intel Xeon).", "ωB97X-D3(BJ) relaxations and vibrations, and single points in four functionals, in PySCF, 2 runs (10 to 12 atoms): 1,721 to 2,850 s each on 16 vCPUs (AMD EPYC).", "ωB97X-D3(BJ) relaxations and vibrations, and single points in four functionals, in PySCF (2 atoms): 11 s on 4 vCPUs (AMD EPYC).", "search for a reaction's path, with the learned potential OrbMol-v2, 2 runs (12 atoms): 203 to 299 s each on 16 vCPUs (AMD EPYC).", "ωB97X-D3(BJ) single points along a path, in PySCF (12 atoms): 1,632 s on 16 vCPUs (AMD EPYC).", "ωB97X-D3(BJ) saddle search and vibrations, and single points in four functionals, in PySCF (12 atoms): 12,421 s on 16 vCPUs (AMD EPYC).", "ωB97X-D3(BJ) relaxation of a complex, its vibrations, and single points in four functionals, in PySCF, 2 runs (12 atoms): 2,300 to 2,367 s each on 16 vCPUs (AMD EPYC)."]}